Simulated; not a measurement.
{"material": "P6/mmm Li₃N(10-10) on Pbca ZnAs(100)", "family": "junctions of semiconductors and insulators", "design": {"substrate": "ZnAs", "film": "Li3N", "fit": 1}, "method": "One abrupt interface between two stoichiometric slabs in vacuum, at 0 K, with the film strained to the substrate. Indices are on the axes of each space group's standard setting. Each crystal was relaxed beforehand in r²SCAN+rVV10 in VASP. The learned potential PET-MAD ranked its faces and endings, and with D3 chose the arrangement, and but for magnetic metals and some other magnets set the film's thinning and inner displacements and each slab's far face, which DFT holds as they are. r²SCAN+rVV10 in our DFT code (PAW, 480 eV, dipole correction) relaxed up to 6 Å on each side of the interface, and the same atoms of each slab alone, for up to three pairs of endings. The values are those of the pair with the highest work of separation less the cost of its two cuts, which is the potential's less what the bare slabs gain in DFT. Band edges are those of the unstrained bulk crystals in HSE06, plus any spin–orbit shift, lined up by the atoms' potentials in each slab's middle, and followed to the interface along any field there. The spin–orbit shifts of ZnAs are from r²SCAN in VASP.", "check_against_measurements": {"summary": "The valence offsets were compared with published measurements on 103 pairs, whatever face was measured, and the conduction offsets on 40, many of them derived from measured gaps. They were 0.91 and 0.93 eV off (root mean square). Half of the valence offsets were within 0.38 eV, but 19 missed by over 1 eV, and the worst by 3.9 eV. Sorted afterwards, those with a face that is said to be made neutral by a partly filled plane, or with a warning of a field, did no better than predicting no change, and those with a gap of over 6 eV were about 1.2 eV off. The work and the dipole are unchecked. About a fifth of the library was added after this comparison: most of its magnets, ordered alloys and semimetals, every crystal of over 24 atoms, and those with Pr, Nd or a noble gas.", "properties": {"valence offset": {"bar": "missed, with a mean error in a change of 0.92 eV, against a bar of 0.35 and 1.76 for predicting no change", "least_change_taken_as_resolved": "0.95 eV"}, "conduction offset": {"bar": "missed, with a mean error in a change of 0.70 eV, against a bar of 0.35 and 1.42 for predicting no change", "least_change_taken_as_resolved": "0.95 eV"}}}, "warnings": ["Nothing tests how far the two crystals would react in time, or whether this interface could be grown. Other faces, endings or oxygen contents can give very different values."], "caution": "Some of these results are doubtful; see the notes after them.", "substrate": {"formula": "ZnAs", "space_group": "Pbca", "lattice_lengths_A": [5.661, 7.215, 7.531], "face": "(100)", "cells_in_the_ending": 1, "outer_planes_before_relaxing": "As₂, Zn₂ at 0.6 Å, Zn₂ at 1.0 Å, As₂ at 1.6 Å", "on_the_relaxed_bare_face": "each element's outermost atom lies at a depth of 0.0 Å for As and 1.1 Å for Zn", "hse06_gap_eV": 0.91, "r2scan_rvv10_gap_without_spin_orbit_coupling_eV": 0.78, "spin_orbit_coupling_included": true, "bare_ionisation_energy_eV": 5.19, "bare_electron_affinity_eV": 4.28}, "film": {"formula": "Li3N", "space_group": "P6/mmm", "lattice_lengths_A": [3.611, 3.611, 3.853], "face": "(10-10)", "cells_in_the_ending": 1, "outer_planes_before_relaxing": "Li, LiN at 1.0 Å, Li at 2.1 Å", "on_the_relaxed_bare_face": "each element's outermost atom lies at a depth of 0.0 Å for Li and 1.1 Å for N", "note": "The lattice lengths are the unstrained crystal's, and the bare levels the strained film's.", "hse06_gap_eV": 2.01, "r2scan_rvv10_gap_without_spin_orbit_coupling_eV": 1.44, "spin_orbit_coupling_included": false, "bare_ionisation_energy_eV": 3.19, "bare_electron_affinity_eV": 1.18}, "fit": "4 cells of Li₃N(10-10) on 1 of ZnAs(100), with [1-210] along [010], in 54.3 Å² and 192 atoms; the film is strained by −0.1% and −2.3% in the plane and +0.7% along its normal", "values": {"valence_offset_eV": 0.34, "conduction_offset_eV": 1.43, "work_of_separation_J_per_m2": 0.57, "shortest_distance_across_A": 2.61, "interface_dipole_eV": -1.66, "alignment": "staggered (type II), with the lower conduction edge in ZnAs and the higher valence edge in Li₃N"}, "standard_errors": {"valence_offset_eV": 0.2, "conduction_offset_eV": 0.2, "interface_dipole_eV": 0.2}, "definitions": {"valence_offset_eV": "The film's valence edge less the substrate's.", "conduction_offset_eV": "The film's conduction edge less the substrate's.", "work_of_separation_J_per_m2": "The energy to part the interface into two relaxed slabs, with the film still strained.", "shortest_distance_across_A": "The shortest distance between an atom of the substrate and one of the film.", "interface_dipole_eV": "How far joining raises the film's levels against the substrate's, from where a common vacuum level puts them.", "standard_errors": "Rough allowances for tied endings, a field in a slab, charge in r²SCAN's bands or a semimetal's gap on the k-mesh. They aren't statistical, and leave out the method's own error."}, "search": ["the learned potential PET-MAD, with D3's dispersion, relaxed 32 placings, and has a work of separation of 0.83 J/m² for this one", "ZnAs ends, before relaxing and in one cell of its face, in As₂, Zn₂ at 0.6 Å, Zn₂ at 1.0 Å, As₂ at 1.6 Å", "Li₃N ends, before relaxing and in one cell of its face, in Li, LiN at 1.0 Å, Li at 2.1 Å"], "other_endings": [], "bonding": "shortest distance across 2.61 Å (Li–As, the film's atom first); contacts within 1.17 times their covalent radii and 0.7 Å of both atoms' shortest: Li–As 11.0 per nm² at 2.61–2.88 Å", "structure": {"cell_A": [[7.215, 0.0, 0.0], [0.0, 7.531, 0.0], [0.0, 0.0, 61.44]], "symbols": "As As Zn Zn Zn Zn As As As As Zn Zn Zn Zn As As As As Zn Zn Zn Zn As As As As Zn Zn Zn Zn As As As As Zn Zn Zn Zn As As As As Zn Zn Zn Zn As As As As Zn Zn Zn Zn As As As As Zn Zn Zn Zn As As Li Li N Li Li Li N Li Li Li N Li Li Li N Li Li Li N Li Li Li N Li Li Li N Li Li Li N Li Li Li N Li Li Li N Li Li Li N Li Li Li N Li Li Li N Li Li Li N Li Li Li N Li Li Li N Li Li Li N Li Li Li N Li Li Li N Li Li Li N Li Li Li N Li Li Li N Li Li Li N Li Li Li N Li Li Li N Li Li Li N Li Li Li N Li Li Li N Li Li Li N Li Li Li N Li Li Li N Li Li Li N Li", "substrate_atoms": 64, "positions_from_the_learned_potential_A": [[4.18, 4.56, 6.88], [6.65, 0.8, 6.89], [0.92, 2.31, 7.99], [2.69, 6.08, 7.98], [6.12, 4.93, 8.29], [4.72, 1.16, 8.3], [3.15, 3.08, 8.56], [0.46, 6.85, 8.56], [4.13, 6.82, 9.94], [6.7, 3.06, 9.95], [0.83, 0.99, 10.57], [2.78, 4.75, 10.57], [6.38, 6.52, 10.9], [4.44, 2.76, 10.9], [3.08, 0.78, 11.54], [0.54, 4.55, 11.53], [4.14, 4.53, 12.77], [6.68, 0.76, 12.77], [0.84, 2.76, 13.33], [2.77, 6.53, 13.33], [6.38, 4.77, 13.77], [4.44, 1.0, 13.77], [3.07, 3.0, 14.33], [0.53, 6.77, 14.33], [4.14, 6.77, 15.6], [6.68, 3.0, 15.6], [0.84, 1.0, 16.16], [2.77, 4.77, 16.16], [6.38, 6.53, 16.6], [4.44, 2.76, 16.6], [3.07, 0.76, 17.16], [0.53, 4.53, 17.16], [4.14, 4.53, 18.44], [6.68, 0.76, 18.44], [0.84, 2.76, 18.99], [2.77, 6.53, 18.99], [6.38, 4.77, 19.43], [4.44, 1.0, 19.43], [3.07, 3.0, 19.99], [0.53, 6.77, 19.99], [4.14, 6.77, 21.27], [6.68, 3.0, 21.27], [0.84, 1.0, 21.82], [2.77, 4.77, 21.82], [6.38, 6.53, 22.26], [4.44, 2.76, 22.26], [3.07, 0.76, 22.82], [0.53, 4.53, 22.82], [4.15, 4.53, 24.08], [6.67, 0.77, 24.08], [0.83, 2.74, 24.63], [2.77, 6.51, 24.63], [6.39, 4.74, 25.04], [4.42, 0.97, 25.04], [3.06, 3.04, 25.65], [0.55, 6.81, 25.65], [4.07, 6.82, 27.05], [6.75, 3.06, 27.05], [1.05, 1.12, 27.27], [2.56, 4.88, 27.27], [6.32, 6.1, 27.58], [4.51, 2.33, 27.58], [2.99, 0.83, 28.69], [0.62, 4.59, 28.68], [5.42, 6.37, 54.56], [0.01, 0.73, 53.56], [0.01, 6.37, 53.5], [1.81, 6.37, 52.46], [0.01, 6.38, 51.43], [5.42, 0.73, 50.39], [5.42, 6.38, 50.39], [0.01, 6.38, 49.36], [5.42, 6.38, 48.31], [0.01, 0.73, 47.26], [0.01, 6.37, 47.26], [1.81, 6.38, 46.22], [0.01, 6.38, 45.16], [5.42, 0.73, 44.12], [5.42, 6.37, 44.12], [0.01, 6.38, 43.07], [5.42, 6.38, 42.01], [0.01, 0.73, 40.97], [0.01, 6.37, 40.97], [1.81, 6.38, 39.92], [0.01, 6.38, 38.87], [5.42, 0.73, 37.82], [5.42, 6.37, 37.82], [0.01, 6.38, 36.77], [5.42, 6.38, 35.72], [0.01, 0.73, 34.68], [0.01, 6.38, 34.73], [1.81, 6.38, 33.64], [0.0, 6.39, 32.61], [5.4, 0.74, 31.46], [5.41, 6.39, 31.64], [7.19, 6.35, 30.5], [5.42, 2.61, 54.56], [0.01, 4.49, 53.56], [0.01, 2.61, 53.5], [1.81, 2.61, 52.46], [0.01, 2.61, 51.43], [5.42, 4.49, 50.39], [5.42, 2.61, 50.39], [0.01, 2.61, 49.36], [5.42, 2.61, 48.31], [0.01, 4.49, 47.26], [0.01, 2.61, 47.26], [1.81, 2.61, 46.22], [0.01, 2.61, 45.16], [5.42, 4.49, 44.12], [5.42, 2.61, 44.12], [0.01, 2.61, 43.07], [5.42, 2.61, 42.01], [0.01, 4.49, 40.97], [0.01, 2.61, 40.97], [1.81, 2.61, 39.92], [0.01, 2.61, 38.87], [5.42, 4.49, 37.82], [5.42, 2.61, 37.82], [0.01, 2.61, 36.77], [5.42, 2.61, 35.72], [0.02, 4.49, 34.65], [0.02, 2.61, 34.73], [1.82, 2.59, 33.65], [0.03, 2.56, 32.56], [5.46, 4.5, 31.45], [5.44, 2.62, 31.64], [0.05, 2.67, 30.42], [1.82, 6.37, 54.56], [3.62, 0.73, 53.56], [3.62, 6.37, 53.5], [5.42, 6.37, 52.46], [3.61, 6.38, 51.43], [1.81, 0.73, 50.39], [1.81, 6.38, 50.39], [3.62, 6.38, 49.36], [1.81, 6.38, 48.31], [3.62, 0.73, 47.26], [3.62, 6.37, 47.26], [5.42, 6.38, 46.22], [3.62, 6.38, 45.16], [1.82, 0.73, 44.12], [1.81, 6.37, 44.12], [3.62, 6.38, 43.07], [1.81, 6.38, 42.01], [3.62, 0.73, 40.97], [3.62, 6.37, 40.97], [5.42, 6.38, 39.92], [3.62, 6.38, 38.87], [1.82, 0.73, 37.82], [1.81, 6.37, 37.82], [3.62, 6.38, 36.77], [1.81, 6.38, 35.72], [3.63, 0.73, 34.65], [3.62, 6.38, 34.73], [5.4, 6.39, 33.64], [3.6, 6.32, 32.56], [1.87, 0.7, 31.4], [1.79, 6.35, 31.65], [3.61, 6.44, 30.43], [1.82, 2.61, 54.56], [3.62, 4.49, 53.56], [3.62, 2.61, 53.5], [5.42, 2.61, 52.46], [3.61, 2.61, 51.43], [1.81, 4.49, 50.39], [1.81, 2.61, 50.39], [3.62, 2.61, 49.36], [1.81, 2.61, 48.31], [3.62, 4.49, 47.26], [3.62, 2.61, 47.26], [5.42, 2.61, 46.22], [3.62, 2.61, 45.16], [1.82, 4.49, 44.12], [1.81, 2.61, 44.12], [3.62, 2.61, 43.07], [1.81, 2.61, 42.01], [3.62, 4.49, 40.97], [3.62, 2.61, 40.97], [5.42, 2.61, 39.92], [3.62, 2.61, 38.87], [1.82, 4.49, 37.82], [1.81, 2.61, 37.82], [3.62, 2.61, 36.77], [1.81, 2.61, 35.72], [3.62, 4.49, 34.68], [3.63, 2.61, 34.73], [5.45, 2.64, 33.64], [3.63, 2.63, 32.6], [1.78, 4.47, 31.41], [1.85, 2.58, 31.65], [3.67, 2.58, 30.49]], "relaxed_positions_A": [[4.18, 4.56, 6.88], [6.65, 0.8, 6.89], [0.92, 2.31, 7.99], [2.69, 6.08, 7.98], [6.12, 4.93, 8.29], [4.72, 1.16, 8.3], [3.15, 3.08, 8.56], [0.46, 6.85, 8.56], [4.13, 6.82, 9.94], [6.7, 3.06, 9.95], [0.83, 0.99, 10.57], [2.78, 4.75, 10.57], [6.38, 6.52, 10.9], [4.44, 2.76, 10.9], [3.08, 0.78, 11.54], [0.54, 4.55, 11.53], [4.14, 4.53, 12.77], [6.68, 0.76, 12.77], [0.84, 2.76, 13.33], [2.77, 6.53, 13.33], [6.38, 4.77, 13.77], [4.44, 1.0, 13.77], [3.07, 3.0, 14.33], [0.53, 6.77, 14.33], [4.14, 6.77, 15.6], [6.68, 3.0, 15.6], [0.84, 1.0, 16.16], [2.77, 4.77, 16.16], [6.38, 6.53, 16.6], [4.44, 2.76, 16.6], [3.07, 0.76, 17.16], [0.53, 4.53, 17.16], [4.14, 4.53, 18.44], [6.68, 0.76, 18.44], [0.84, 2.76, 18.99], [2.77, 6.53, 18.99], [6.38, 4.77, 19.43], [4.44, 1.0, 19.43], [3.07, 3.0, 19.99], [0.53, 6.77, 19.99], [4.14, 6.77, 21.27], [6.68, 3.0, 21.27], [0.84, 1.0, 21.82], [2.77, 4.77, 21.82], [6.38, 6.53, 22.26], [4.44, 2.76, 22.26], [3.07, 0.76, 22.82], [0.53, 4.53, 22.82], [4.15, 4.54, 24.07], [6.68, 0.78, 24.07], [0.79, 2.77, 24.68], [2.81, 6.53, 24.68], [6.37, 4.75, 25.1], [4.45, 0.98, 25.1], [3.06, 3.04, 25.63], [0.55, 6.8, 25.63], [4.1, 6.86, 27.08], [6.72, 3.09, 27.07], [1.0, 1.11, 27.3], [2.61, 4.87, 27.3], [6.34, 6.17, 27.68], [4.48, 2.4, 27.67], [2.94, 0.86, 28.72], [0.67, 4.62, 28.72], [5.43, 6.36, 54.55], [0.02, 0.71, 53.56], [0.01, 6.36, 53.49], [1.82, 6.36, 52.46], [0.01, 6.36, 51.43], [5.43, 0.71, 50.39], [5.43, 6.36, 50.38], [0.01, 6.36, 49.36], [5.43, 6.36, 48.31], [0.02, 0.71, 47.26], [0.01, 6.36, 47.26], [1.82, 6.36, 46.21], [0.01, 6.36, 45.16], [5.43, 0.71, 44.11], [5.43, 6.36, 44.11], [0.01, 6.36, 43.06], [5.43, 6.36, 42.01], [0.02, 0.71, 40.96], [0.01, 6.36, 40.96], [1.82, 6.36, 39.92], [0.01, 6.36, 38.86], [5.43, 0.71, 37.82], [5.43, 6.36, 37.82], [0.01, 6.36, 36.77], [5.43, 6.36, 35.71], [0.01, 0.71, 34.67], [0.01, 6.36, 34.69], [1.81, 6.35, 33.64], [0.0, 6.37, 32.6], [5.39, 0.73, 31.41], [5.4, 6.37, 31.57], [7.17, 6.37, 30.51], [5.43, 2.59, 54.55], [0.02, 4.48, 53.56], [0.01, 2.59, 53.49], [1.82, 2.59, 52.46], [0.01, 2.6, 51.43], [5.43, 4.48, 50.39], [5.43, 2.59, 50.38], [0.01, 2.6, 49.36], [5.43, 2.6, 48.31], [0.02, 4.48, 47.26], [0.01, 2.59, 47.26], [1.82, 2.6, 46.21], [0.01, 2.6, 45.16], [5.43, 4.48, 44.11], [5.43, 2.59, 44.11], [0.01, 2.6, 43.06], [5.43, 2.6, 42.01], [0.02, 4.48, 40.96], [0.01, 2.59, 40.96], [1.82, 2.6, 39.92], [0.01, 2.6, 38.86], [5.43, 4.48, 37.82], [5.43, 2.59, 37.82], [0.01, 2.6, 36.77], [5.43, 2.6, 35.71], [0.02, 4.48, 34.64], [0.02, 2.59, 34.68], [1.82, 2.58, 33.64], [0.03, 2.53, 32.56], [5.47, 4.49, 31.4], [5.45, 2.61, 31.57], [0.03, 2.64, 30.43], [1.82, 6.36, 54.55], [3.63, 0.71, 53.56], [3.62, 6.36, 53.49], [5.42, 6.36, 52.46], [3.62, 6.36, 51.43], [1.82, 0.71, 50.39], [1.82, 6.36, 50.38], [3.62, 6.36, 49.36], [1.82, 6.36, 48.31], [3.62, 0.71, 47.26], [3.62, 6.36, 47.26], [5.43, 6.36, 46.21], [3.62, 6.36, 45.16], [1.82, 0.71, 44.11], [1.82, 6.36, 44.11], [3.62, 6.36, 43.06], [1.82, 6.36, 42.01], [3.62, 0.71, 40.96], [3.62, 6.36, 40.96], [5.43, 6.36, 39.92], [3.62, 6.36, 38.86], [1.82, 0.71, 37.82], [1.82, 6.36, 37.82], [3.62, 6.36, 36.77], [1.82, 6.36, 35.71], [3.62, 0.71, 34.64], [3.61, 6.36, 34.68], [5.4, 6.39, 33.63], [3.61, 6.29, 32.56], [1.87, 0.68, 31.38], [1.79, 6.32, 31.59], [3.62, 6.41, 30.43], [1.82, 2.59, 54.55], [3.63, 4.48, 53.56], [3.62, 2.59, 53.49], [5.42, 2.59, 52.46], [3.62, 2.6, 51.43], [1.82, 4.48, 50.39], [1.82, 2.59, 50.38], [3.62, 2.6, 49.36], [1.82, 2.6, 48.31], [3.62, 4.48, 47.26], [3.62, 2.59, 47.26], [5.43, 2.6, 46.21], [3.62, 2.6, 45.16], [1.82, 4.48, 44.11], [1.82, 2.59, 44.11], [3.62, 2.6, 43.06], [1.82, 2.6, 42.01], [3.62, 4.48, 40.96], [3.62, 2.59, 40.96], [5.43, 2.6, 39.92], [3.62, 2.6, 38.86], [1.82, 4.48, 37.82], [1.82, 2.59, 37.82], [3.62, 2.6, 36.77], [1.82, 2.6, 35.71], [3.62, 4.48, 34.67], [3.63, 2.6, 34.69], [5.45, 2.63, 33.63], [3.64, 2.61, 32.6], [1.77, 4.45, 31.37], [1.85, 2.56, 31.59], [3.68, 2.6, 30.51]], "largest_force_eV_per_A": 0.019}, "notes_on_the_results": {"warnings": ["In r²SCAN's narrower gaps the two crystals' bands overlap, so charge that passes between them may make the offsets too small.", "The comparison with measurements had no search of the whole zone, and took every spin–orbit shift from r²SCAN, so it doesn't test how the edges of ZnAs are found here."]}, "run_times": ["structure search with the learned potential PET-MAD and D3 (192 atoms): 402 s on 16 vCPUs (AMD EPYC).", "r²SCAN+rVV10 potentials and edges of a bulk crystal in our DFT code, 2 runs (4 to 16 atoms): 4 to 7 s each on 16 vCPUs (AMD EPYC).", "HSE06 band edges of a bulk crystal in our DFT code, 2 runs (4 to 16 atoms): 6 to 13 s each on 16 vCPUs (AMD EPYC).", "r²SCAN+rVV10 relaxation of a slab in our DFT code, 3 runs (64 to 192 atoms): 27 to 538 s each on 16 vCPUs (AMD EPYC, Intel Xeon).", "r²SCAN+rVV10 single point of a slab in our DFT code, 3 runs (64 to 192 atoms): 26 to 463 s each on 16 vCPUs (AMD EPYC).", "HSE06 band edges of ZnAs, at listed points and over the zone, in our DFT code (16 atoms): 15 s on 16 vCPUs (AMD EPYC).", "HSE06 band edges of Li₃N, at listed points and over the zone, in our DFT code (4 atoms): 9 s on 16 vCPUs (AMD EPYC)."]}